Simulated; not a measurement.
{"formula": "FrPoF6", "space_group": "R-3m", "property": "orbital make-up of the electronic states", "method": {"name": "r²SCAN, with Löwdin's projections of the states", "program": "our DFT code", "known_error": "In our tests on 61 crystals, our DFT code and VASP agreed within 0.05 eV on a centre and 1 point on a share nine times in ten, but another choice of orbitals often changes a share by 10 to 60% of itself, and typically moves a centre by 0.1 eV, or by 0.3 for an early metal's d and 0.7 for a metal's p."}, "notes": ["Our DFT code projects the states on free atoms' orbitals, made orthogonal by Löwdin's method, and our own script averages over energy, so counts and shares are approximate.", "A shell's centre is the mean energy of the middle 80% of its filled states, over all its element's atoms, and its marks are the means around their 10% and 90% points. Its count includes its share of the bonds, so a formally empty shell has one too.", "What a shell has below the lowest energy that is counted, as in the 2s bands of N, O and F, is left out, so its count can be short.", "Energies are from the valence-band top, and states are counted down to −12 eV. A shell may have gaps between its marks, so its centre is a mean and needn't be a level. Weight in a distant band can pull a mark far out, and the centre too.", "The shares of the highest filled and the lowest empty state are means over any states that are degenerate with them. Those within 0.3 eV can differ, since a flatter band nearby can outweigh that state.", "The rest of the states lies in shells that aren't named, such as most elements' outer s, or in no orbital, as between the atoms. Most metals' empty p shells aren't projected on, so their neighbours' counts and shares take in part of that weight.", "These states are calculated without spin–orbit coupling, which would split Po 6p.", "The remaining notes are on the crystal's structure and ground state.", "Nearly all the compounds of Fr and Po from which the hull is built are copies of like elements' compounds, so a missing competing phase is likelier than usual.", "r²SCAN can choose the wrong magnetic order, or give one to a crystal that really has none."], "caution": "The crystal's structure or ground state is in some doubt; see the notes after the results.", "values": {"filled_shells": {"Po 6p": {"electrons_per_atom": 1.2, "centre_eV": -5.27, "lower_mark_eV": -5.7, "upper_mark_eV": -4.2}, "F 2p": {"electrons_per_atom": 5.6, "centre_eV": -3.01, "lower_mark_eV": -5.2, "upper_mark_eV": -2.2}}, "shares_within_0.3_eV_of_the_valence_band_top_percent": {"F 2p": 71, "the rest": 29}, "shares_within_0.3_eV_of_the_conduction_band_bottom_percent": {"F 2p": 71, "the rest": 29}, "shares_of_the_highest_filled_state_percent": {"F 2p": 71, "the rest": 29}, "shares_of_the_lowest_empty_state_percent": {"F 2p": 70, "the rest": 30}}, "structure": {"cell": {"a": 8.346, "c": 8.448}, "sites": [["Fr", "3a", 0, 0, 0], ["Po", "3b", 0, 0, 0.5], ["F", "18h", 0.1141, 0.8859, 0.6447]], "relaxed_in": "r²SCAN", "starting_structure": "a guess, made by putting other elements into another crystal's structure, with its cell estimated from like compounds, by learned potentials and a fit to DFT's volumes"}, "ground_state": {"method": "r²SCAN", "program": "our DFT code", "energy_above_hull_meV_per_atom": 0, "magnetic_order": "antiferromagnetic"}, "notes_on_the_results": {"notes": ["The remaining notes are on the crystal's structure and ground state.", "Each spin is spread over several atoms or lies between them. The spin density's absolute value adds up to 1.12 μB per formula unit, and the moments within atomic spheres, without their signs, to 0.92. The state that counts as parallel spins has a net moment of 1.00 μB per formula unit.", "Where a spin is spread over several atoms, as here, the gap in r²SCAN was typically about half of HSE06's in our tests."]}, "run_times": {"this_property": ["Our DFT code, r²SCAN single point with density of states (16 atoms, 108 k-points, 500-point k-mesh for the density of states, spin-polarised): 1.8 min on 16 vCPUs (Intel Xeon)."]}}